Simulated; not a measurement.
{"formula": "Hf3Ni8Cu", "space_group": "R3m", "property": "plasma frequency and Fermi velocity", "method": {"name": "r²SCAN", "program": "The DFT code and BoltzTraP2 26.3.1", "known_error": "In our tests on 28 metals, its plasma frequencies missed the measured ones by 13% in the median and were mostly too high, most of all in the magnets Fe and FeSn, at 1.7 and 2.6 times the measured."}, "notes": ["BoltzTraP2 interpolated the bands from 1030 irreducible k-points. The sums over the Fermi surface are at 300 K, without spin–orbit coupling. The plasma frequency is Drude's, unscreened. All electrons are taken to have one mean free path λ, which isn't calculated. Correlations that make electrons heavier are left out."], "structure": {"cell": {"a": 4.769, "c": 23.49}, "sites": [["Hf", "3a", 0, 0, 0], ["Hf", "3a", 0, 0, 0.1283], ["Hf", "3a", 0, 0, 0.5179], ["Ni", "3a", 0, 0, 0.3191], ["Ni", "3a", 0, 0, 0.8194], ["Ni", "9b", 0.1664, 0.8336, 0.4031], ["Ni", "9b", 0.1685, 0.8315, 0.9027], ["Cu", "3a", 0, 0, 0.6372]], "relaxed_in": "r²SCAN", "starting_structure": "a guess, made by putting other elements into a known structure and scaling its cell"}, "values": {"plasma_frequency_eV": 2.52, "rms_fermi_velocity_1e5_m_per_s": 2.02, "resistivity_times_mean_free_path_1e-16_ohm_m2": 17.3, "lowest_plasma_frequency_eV": 2.12, "highest_plasma_frequency_eV": 2.7, "resistivity_times_mean_free_path_along_best_axis_1e-16_ohm_m2": 15.1, "resistivity_times_mean_free_path_along_worst_axis_1e-16_ohm_m2": 23.9}, "ground_state": {"method": "r²SCAN", "program": "dft", "energy_above_hull_meV_per_atom": 48, "magnetic_order": "none"}, "notes_on_the_results": {"notes": ["The plasma frequency is 2.70 eV in the ab plane and 2.12 along c, with a root mean square of 2.52. On their own k-mesh, these sums have 0.77 states per eV and atom at the Fermi level.", "The resistivity times λ is 15.1 × 10⁻¹⁶ Ω m² in the ab plane and 23.9 along c, with a harmonic mean of 17.3."]}, "run_times": {"this_property": ["r²SCAN single point with band energies (12 atoms, 256 k-points, bands at 58 k-points): 63 s on 4 vCPUs (Intel Xeon).", "r²SCAN single point with band energies, 7 runs (12 atoms, 256 k-points): from 12 s (bands at 144 k-points) to 95 s (bands at 515 k-points) on 16 vCPUs, summing to 5.7 min.", "BoltzTraP2, band interpolation and Boltzmann transport, 4 runs (12 atoms, 8 bands): from 3 s (58 irreducible k-points) to 8 s (1,030 irreducible k-points) on 4 vCPUs (Intel Xeon), summing to 20 s.", "Together these used 97 vCPU-minutes."]}}